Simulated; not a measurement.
{"material": "Cmcm NiB(111) on F-43m GaP(110)", "family": "metals on semiconductors and insulators", "design": {"substrate": "GaP", "film": "NiB", "fit": 1}, "method": "One abrupt interface between two stoichiometric slabs in vacuum, at 0 K, with the film strained to the substrate. Indices are on the axes of each space group's standard setting. Each crystal was relaxed beforehand in r²SCAN+rVV10 in VASP. The learned potential PET-MAD ranked its faces and endings, and with D3 chose the arrangement, and but for magnetic metals and some other magnets set the film's thinning and inner displacements and each slab's far face, which DFT holds as they are. r²SCAN+rVV10 in our DFT code (PAW, 480 eV, dipole correction) relaxed up to 6 Å on each side of the interface, and the same atoms of each slab alone, for up to three pairs of endings. The values are those of the pair with the highest work of separation less the cost of its two cuts, which is the potential's less what the bare slabs gain in DFT. Band edges are those of the unstrained bulk crystals in HSE06, plus any spin–orbit shift from r²SCAN in VASP, lined up by the atoms' potentials in each slab's middle, and followed to the interface along any field there.", "check_against_measurements": {"summary": "The barriers were compared with published measurements on 249 pairs, whatever face was measured and with a pair's two barriers related by its measured gap, and were 0.45 eV off for electrons and 0.53 for holes (root mean square), with the largest misses on wide gaps. Their differences between two substrates under one metal beat predicting none, though for electrons only narrowly without the gaps of over 5 eV, but those between two metals on one substrate didn't: they were 0.44 eV off against 0.38, though 70% of those measured at 0.2 eV or more had the right sign. The works were compared with those of 62 pairs, mostly from liquid drops on ceramics or glass and then raised by 28% (the median by which the solid metals' calculated surface energies exceed their liquids' measured surface tensions), and were 0.76 J/m² too high on average, most of all on nitrides, SiC and diamond, and their differences were worse than predicting none (1.04 against 0.54 J/m²). The dipole is unchecked. Where two metals' barriers were calculated to differ by 0.65 eV or more, the measured difference was typically a third of that, so a ranking of metals is the calculation's, and may not hold in real contacts. The 25 electron barriers that were calculated at 0.6 eV or less, with 1.5 eV or more for holes, were 0.5 eV too low on average. About a fifth of the library was added after this comparison: most of its magnets, ordered alloys and semimetals, every crystal of over 24 atoms, and those with Pr, Nd or a noble gas. Eleven electron barriers with those metals, seven of them Cr's, were then 0.77 eV off, or 0.43 without Cr on BN, which was 2.2 eV too low. Three more were stopped unfinished.", "properties": {"electron barrier": {"bar": "missed, with an error in a change of substrate of 0.63 eV, against a bar of 0.40 and 1.31 for predicting no change", "least_change_taken_as_resolved": "0.65 eV"}, "hole barrier": {"bar": "missed, with an error in a change of substrate of 0.80 eV, against a bar of 0.40 and 1.71 for predicting no change", "least_change_taken_as_resolved": "0.8 eV"}}, "failed": {"a barrier's change between two metals on one substrate": "an error of 0.44 eV, against a bar of 0.40 and 0.38 for predicting no change", "work of separation": "an error in a change of 1.04 J/m², against a bar of 0.45 and 0.54 for predicting no change"}}, "known_limit": "Against measurements of liquid metals on crystals with a gap, this method's works of separation did worse than predicting no change. They are those of ideal, clean faces, and can be many times the measured ones, above all on diamond, SiC and nitrides. Our DFT code often warns that a k-mesh, which is shifted off Γ, lacks the crystal's symmetry. For 107 bulk crystals with that warning, the HSE06 gaps were within 0.1 eV of VASP's. Its effect on the slabs is untested.", "warnings": ["Nothing tests how far the two crystals would react in time, or whether this interface could be grown. Other faces, endings or oxygen contents can give very different values."], "substrate": {"formula": "GaP", "space_group": "F-43m", "lattice_lengths_A": [5.434, 5.434, 5.434], "face": "(110)", "cells_in_the_ending": 1, "outer_planes_before_relaxing": "GaP, GaP at 1.9 Å", "on_the_relaxed_bare_face": "each element's outermost atom lies at a depth of 0.0 Å for P and 0.6 Å for Ga", "hse06_gap_eV": 2.21, "r2scan_rvv10_gap_without_spin_orbit_coupling_eV": 1.79, "spin_orbit_coupling_included": true, "bare_ionisation_energy_eV": 5.75, "bare_electron_affinity_eV": 3.54}, "film": {"formula": "NiB", "space_group": "Cmcm", "lattice_lengths_A": [2.908, 7.304, 2.959], "face": "(111)", "cells_in_the_ending": 1, "outer_planes_before_relaxing": "NiB, NiB at 0.6 Å, NiB at 2.1 Å, NiB at 2.6 Å", "on_the_relaxed_bare_face": "each element's outermost atom lies at a depth of 0.0 Å for B and 0.2 Å for Ni", "note": "The lattice lengths are the unstrained crystal's, and the bare levels the strained film's.", "bare_work_function_eV": 5.32}, "fit": "4 cells of NiB(111) on 3 of GaP(110), with [1-10] along [1-10], in 62.6 Å² and 156 atoms; the film is strained by +2.0% and −2.5% in the plane and +0.5% along its normal", "values": {"electron_barrier_eV": 1.14, "hole_barrier_eV": 1.08, "work_of_separation_J_per_m2": 1.41, "shortest_distance_across_A": 1.95, "interface_dipole_eV": 0.65}, "standard_errors": {}, "definitions": {"electron_barrier_eV": "The substrate's conduction edge less the Fermi level.", "hole_barrier_eV": "The Fermi level less the substrate's valence edge.", "work_of_separation_J_per_m2": "The energy to part the interface into two relaxed slabs, with the film still strained.", "shortest_distance_across_A": "The shortest distance between an atom of the substrate and one of the film.", "interface_dipole_eV": "How far joining raises the film's levels against the substrate's, from where a common vacuum level puts them."}, "search": ["the learned potential PET-MAD, with D3's dispersion, relaxed 32 placings, and has a work of separation of 1.44 J/m² for this one", "GaP ends, before relaxing and in one cell of its face, in GaP, GaP at 1.9 Å", "NiB ends, before relaxing and in one cell of its face, in NiB, NiB at 0.6 Å, NiB at 2.1 Å, NiB at 2.6 Å"], "other_endings": [], "bonding": "shortest distance across 1.95 Å (B–P, the film's atom first); contacts within 1.17 times their covalent radii and 0.7 Å of both atoms' shortest: B–P 4.8 per nm² at 1.95–1.98 Å, B–Ga 4.8 per nm² at 2.10–2.37 Å, Ni–P 3.2 per nm² at 2.41–2.42 Å, Ni–Ga 6.4 per nm² at 2.42–2.76 Å", "structure": {"cell_A": [[3.843, 0.0, 0.0], [0.0, 16.303, 0.0], [0.0, 0.0, 43.2]], "symbols": "Ga P Ga P Ga P Ga P Ga P Ga P Ga P Ga P Ga P Ga P Ga P Ga P Ga P Ga P Ga P Ga P Ga P Ga P Ga P Ga P Ga P Ga P Ga P Ga P Ga P Ga P Ga P Ga P Ga P Ga P B Ni Ni B B Ni Ni B B Ni Ni B B Ni Ni B B Ni Ni B B Ni Ni B B Ni Ni B B Ni Ni B B Ni Ni B B Ni Ni B B Ni Ni B B Ni Ni B B Ni Ni B B Ni Ni B B Ni Ni B B Ni Ni B B Ni Ni B B Ni Ni B B Ni Ni B B Ni Ni B B Ni Ni B B Ni Ni B B Ni Ni B B Ni Ni B", "substrate_atoms": 60, "positions_from_the_learned_potential_A": [[1.92, 2.34, 7.25], [3.84, 1.2, 6.65], [3.84, 0.0, 8.7], [1.92, 4.08, 8.78], [1.92, 2.7, 10.71], [3.84, 1.34, 10.67], [0.0, 0.0, 12.61], [1.92, 4.08, 12.61], [1.92, 2.72, 14.53], [0.0, 1.36, 14.53], [0.0, 0.0, 16.45], [1.92, 4.08, 16.45], [1.92, 2.72, 18.37], [0.0, 1.36, 18.37], [0.01, 16.27, 20.25], [1.9, 4.1, 20.26], [1.91, 2.62, 22.05], [3.83, 1.31, 22.15], [0.19, 0.12, 24.14], [1.77, 3.97, 23.9], [1.92, 7.77, 7.25], [3.84, 6.64, 6.65], [3.84, 5.44, 8.7], [1.92, 9.51, 8.78], [1.92, 8.14, 10.71], [3.84, 6.77, 10.67], [0.0, 5.43, 12.61], [1.92, 9.51, 12.61], [1.92, 8.15, 14.53], [0.0, 6.79, 14.53], [0.0, 5.43, 16.45], [1.92, 9.51, 16.45], [1.92, 8.15, 18.37], [0.0, 6.79, 18.37], [3.81, 5.46, 20.29], [1.91, 9.52, 20.34], [1.81, 8.17, 22.29], [3.73, 6.84, 22.22], [3.72, 5.36, 23.99], [1.89, 9.6, 24.23], [1.92, 13.21, 7.25], [3.84, 12.07, 6.65], [3.84, 10.87, 8.7], [1.92, 14.95, 8.78], [1.92, 13.57, 10.71], [3.84, 12.2, 10.67], [0.0, 10.87, 12.61], [1.92, 14.94, 12.61], [1.92, 13.59, 14.53], [0.0, 12.23, 14.53], [0.0, 10.87, 16.45], [1.92, 14.94, 16.45], [1.92, 13.59, 18.37], [0.0, 12.23, 18.37], [0.01, 10.87, 20.31], [1.94, 14.94, 20.26], [2.06, 13.62, 22.17], [0.13, 12.28, 22.22], [3.68, 11.21, 24.27], [2.04, 14.96, 24.08], [3.51, 6.06, 36.55], [3.53, 8.16, 36.38], [1.63, 6.54, 36.06], [0.65, 4.68, 36.09], [0.73, 7.9, 34.67], [3.58, 5.98, 34.43], [2.64, 8.43, 34.03], [1.67, 6.54, 33.91], [0.77, 5.66, 32.63], [0.74, 7.85, 32.48], [2.71, 6.2, 32.07], [2.67, 8.39, 31.9], [1.78, 7.51, 30.64], [0.78, 5.62, 30.47], [3.71, 8.06, 30.07], [2.71, 6.16, 29.91], [1.81, 5.25, 28.64], [1.79, 7.48, 28.53], [3.74, 5.82, 28.13], [3.71, 8.01, 27.91], [2.78, 7.1, 26.61], [1.84, 5.21, 26.58], [0.88, 7.68, 26.21], [3.78, 5.81, 26.04], [0.63, 10.14, 36.55], [0.65, 12.23, 36.38], [2.6, 10.62, 36.06], [1.61, 8.76, 36.09], [1.69, 11.97, 34.67], [0.7, 10.06, 34.43], [3.6, 12.5, 34.03], [2.63, 10.62, 33.91], [1.73, 9.74, 32.63], [1.7, 11.93, 32.48], [3.67, 10.28, 32.07], [3.63, 12.47, 31.9], [2.74, 11.58, 30.64], [1.74, 9.7, 30.47], [0.83, 12.12, 30.06], [3.68, 10.24, 29.89], [2.77, 9.37, 28.62], [2.76, 11.55, 28.48], [0.86, 9.91, 28.04], [0.83, 12.1, 27.87], [3.8, 11.26, 26.49], [2.77, 9.27, 26.43], [1.9, 11.92, 26.14], [0.86, 9.83, 25.89], [1.59, 14.21, 36.55], [1.61, 0.01, 36.38], [3.56, 14.7, 36.06], [2.57, 12.83, 36.09], [2.65, 16.05, 34.67], [1.66, 14.13, 34.43], [0.72, 0.27, 34.03], [3.59, 14.69, 33.91], [2.69, 13.82, 32.63], [2.66, 16.0, 32.48], [0.79, 14.35, 32.07], [0.75, 0.24, 31.9], [3.7, 15.66, 30.64], [2.7, 13.77, 30.47], [1.79, 16.21, 30.07], [0.8, 14.31, 29.9], [3.73, 13.44, 28.63], [3.71, 15.62, 28.52], [1.82, 13.99, 28.08], [1.78, 16.2, 27.9], [0.87, 15.3, 26.64], [3.76, 13.47, 26.48], [2.81, 15.92, 26.17], [1.83, 13.99, 25.77], [2.55, 1.99, 36.55], [2.57, 4.08, 36.38], [0.67, 2.47, 36.06], [3.53, 0.61, 36.09], [3.61, 3.82, 34.67], [2.62, 1.91, 34.43], [1.68, 4.35, 34.03], [0.71, 2.47, 33.91], [3.65, 1.59, 32.63], [3.62, 3.77, 32.48], [1.75, 2.12, 32.07], [1.71, 4.32, 31.9], [0.81, 3.43, 30.64], [3.66, 1.55, 30.47], [2.75, 3.98, 30.08], [1.76, 2.08, 29.91], [0.86, 1.24, 28.61], [0.85, 3.4, 28.55], [2.81, 1.75, 28.1], [2.77, 3.88, 27.9], [1.81, 3.04, 25.58], [0.88, 1.23, 26.38], [3.75, 3.62, 26.19], [2.85, 1.76, 25.98]], "relaxed_positions_A": [[1.92, 2.34, 7.25], [3.84, 1.2, 6.65], [3.84, 0.0, 8.7], [1.92, 4.08, 8.78], [1.92, 2.7, 10.71], [3.84, 1.34, 10.67], [0.0, 0.0, 12.61], [1.92, 4.08, 12.61], [1.92, 2.72, 14.53], [0.0, 1.36, 14.53], [0.0, 0.0, 16.45], [1.92, 4.08, 16.45], [1.92, 2.72, 18.37], [0.0, 1.36, 18.37], [0.0, 16.26, 20.26], [1.88, 4.1, 20.25], [1.88, 2.61, 22.04], [3.8, 1.3, 22.14], [0.17, 0.15, 24.17], [1.75, 3.95, 23.88], [1.92, 7.77, 7.25], [3.84, 6.64, 6.65], [3.84, 5.44, 8.7], [1.92, 9.51, 8.78], [1.92, 8.14, 10.71], [3.84, 6.77, 10.67], [0.0, 5.43, 12.61], [1.92, 9.51, 12.61], [1.92, 8.15, 14.53], [0.0, 6.79, 14.53], [0.0, 5.43, 16.45], [1.92, 9.51, 16.45], [1.92, 8.15, 18.37], [0.0, 6.79, 18.37], [3.8, 5.46, 20.3], [1.91, 9.5, 20.34], [1.78, 8.15, 22.29], [3.71, 6.82, 22.23], [3.69, 5.31, 24.01], [1.86, 9.58, 24.23], [1.92, 13.21, 7.25], [3.84, 12.07, 6.65], [3.84, 10.87, 8.7], [1.92, 14.95, 8.78], [1.92, 13.57, 10.71], [3.84, 12.2, 10.67], [0.0, 10.87, 12.61], [1.92, 14.94, 12.61], [1.92, 13.59, 14.53], [0.0, 12.23, 14.53], [0.0, 10.87, 16.45], [1.92, 14.94, 16.45], [1.92, 13.59, 18.37], [0.0, 12.23, 18.37], [0.0, 10.87, 20.32], [1.93, 14.93, 20.27], [2.06, 13.61, 22.2], [0.12, 12.27, 22.25], [3.63, 11.2, 24.31], [2.02, 14.98, 24.11], [3.54, 6.09, 36.59], [3.56, 8.19, 36.42], [1.66, 6.57, 36.1], [0.68, 4.71, 36.13], [0.76, 7.93, 34.71], [3.6, 6.01, 34.47], [2.67, 8.46, 34.07], [1.69, 6.57, 33.95], [0.79, 5.69, 32.67], [0.76, 7.88, 32.52], [2.73, 6.23, 32.1], [2.69, 8.42, 31.94], [1.8, 7.54, 30.67], [0.8, 5.65, 30.51], [3.73, 8.08, 30.1], [2.73, 6.19, 29.95], [1.82, 5.28, 28.69], [1.8, 7.51, 28.56], [3.76, 5.81, 28.17], [3.72, 8.03, 27.93], [2.81, 7.14, 26.65], [1.84, 5.27, 26.63], [0.91, 7.7, 26.24], [3.78, 5.84, 26.04], [0.66, 10.17, 36.59], [0.68, 12.26, 36.42], [2.62, 10.65, 36.1], [1.64, 8.79, 36.13], [1.72, 12.0, 34.71], [0.72, 10.09, 34.47], [3.63, 12.53, 34.07], [2.65, 10.65, 33.95], [1.76, 9.77, 32.67], [1.72, 11.96, 32.52], [3.69, 10.31, 32.1], [3.66, 12.5, 31.94], [2.76, 11.61, 30.67], [1.76, 9.73, 30.51], [0.85, 12.14, 30.09], [3.7, 10.27, 29.92], [2.79, 9.39, 28.66], [2.78, 11.57, 28.52], [0.9, 9.92, 28.08], [0.84, 12.11, 27.88], [3.82, 11.27, 26.54], [2.78, 9.29, 26.45], [1.93, 11.9, 26.16], [0.87, 9.84, 25.93], [1.62, 14.24, 36.59], [1.64, 0.04, 36.42], [3.58, 14.72, 36.1], [2.6, 12.86, 36.13], [2.68, 16.08, 34.71], [1.68, 14.16, 34.47], [0.74, 0.3, 34.07], [3.62, 14.72, 33.95], [2.72, 13.85, 32.67], [2.68, 16.03, 32.52], [0.81, 14.38, 32.1], [0.77, 0.27, 31.94], [3.72, 15.69, 30.67], [2.72, 13.8, 30.51], [1.82, 16.23, 30.1], [0.83, 14.34, 29.93], [3.76, 13.45, 28.66], [3.72, 15.64, 28.54], [1.86, 13.99, 28.11], [1.79, 16.21, 27.92], [0.89, 15.3, 26.68], [3.78, 13.46, 26.48], [2.83, 15.89, 26.2], [1.84, 14.0, 25.79], [2.58, 2.01, 36.59], [2.6, 4.11, 36.42], [0.7, 2.5, 36.1], [3.56, 0.64, 36.13], [3.64, 3.85, 34.71], [2.64, 1.94, 34.47], [1.7, 4.38, 34.07], [0.73, 2.5, 33.95], [3.68, 1.62, 32.67], [3.64, 3.8, 32.52], [1.77, 2.15, 32.1], [1.73, 4.35, 31.94], [0.84, 3.46, 30.67], [3.68, 1.58, 30.51], [2.78, 3.99, 30.1], [1.79, 2.11, 29.93], [0.89, 1.26, 28.64], [0.86, 3.43, 28.55], [2.85, 1.76, 28.11], [2.77, 3.91, 27.92], [1.84, 3.06, 25.62], [0.89, 1.22, 26.39], [3.78, 3.67, 26.22], [2.85, 1.76, 26.0]], "largest_force_eV_per_A": 0.017}, "run_times": ["structure search with the learned potential PET-MAD and D3 (156 atoms): 401 s on 16 vCPUs (AMD EPYC).", "r²SCAN+rVV10 potentials and edges of a bulk crystal in our DFT code (2 atoms): 3 s on 16 vCPUs (AMD EPYC).", "HSE06 band edges of a bulk crystal in our DFT code (2 atoms): 8 s on 16 vCPUs (Intel Xeon).", "r²SCAN+rVV10 relaxation of a slab in our DFT code, 3 runs (60 to 156 atoms): 37 to 442 s each on 16 vCPUs (AMD EPYC).", "r²SCAN+rVV10 single point of a slab in our DFT code, 3 runs (60 to 156 atoms): 35 to 285 s each on 16 vCPUs (AMD EPYC)."]}